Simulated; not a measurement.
{"formula": "BaY2Ge3O10", "space_group": "P2_1/m", "property": "Bader charges", "method": {"name": "r²SCAN, with Bader's analysis of the density", "program": "our DFT code", "known_error": "In our tests on over 100 crystals, our DFT code's and VASP's mean charges of an element differed by 0.01 e in the median, and by about 0.3 e at most, in perchlorates, where our DFT code's match a calculation with all the electrons."}, "notes": ["A Bader charge is not an oxidation state: in a salt it's usually smaller, and in an alloy it also counts how the atoms share the space.", "Our own script averages the atoms' charges, and gives any maximum of the density on a bond between two like atoms of a non-metal or metalloid to those atoms.", "The remaining notes are on the crystal's structure and ground state.", "The gap in r²SCAN is typically 20 to 30% too narrow, by our tests."], "values": {"mean_charges_e": {"Ba": 1.67, "Y": 2.29, "Ge": 2.46, "O": -1.36}, "mean_basin_volumes_Å3": {"Ba": 25.6, "Y": 12.9, "Ge": 7.8, "O": 15.9}}, "structure": {"cell": {"a": 5.599, "b": 12.425, "c": 7.001, "beta": 106.41}, "sites": [["Ba", "2e", 0.2344, 0.25, 0.4879], ["Y", "4f", 0.1518, 0.6012, 0.1758], ["Ge", "2e", 0.4199, 0.25, 0.0246], ["Ge", "4f", 0.3052, 0.5523, 0.7017], ["O", "2e", 0.1202, 0.25, 0.8604], ["O", "2e", 0.6583, 0.25, 0.9119], ["O", "4f", 0.1165, 0.5402, 0.8633], ["O", "4f", 0.1358, 0.6174, 0.4875], ["O", "4f", 0.4318, 0.1384, 0.184], ["O", "4f", 0.4479, 0.0686, 0.6809]], "relaxed_in": "r²SCAN", "starting_structure": "a guess, made by putting other elements into another crystal's structure, and relaxing or resizing it with learned potentials"}, "ground_state": {"method": "r²SCAN", "program": "our DFT code", "energy_above_hull_meV_per_atom": 2, "magnetic_order": "none"}, "run_times": {"this_property": ["Our DFT code, r²SCAN single point with Bader charges (32 atoms, 80 k-points): 25 s on 16 vCPUs (AMD EPYC)."]}}